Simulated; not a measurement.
{"property": "nucleation of a metal on a surface: a small cluster, flat against heaped", "metal": "Mo", "atoms": 5, "substrate": "α-cristobalite SiO₂(101) with 4.9 single silanols per nm²", "series": ["Mo clusters on α-cristobalite SiO₂(101) with 4.9 single silanols per nm², by the number of atoms", "Clusters of 5 atoms on α-cristobalite SiO₂(101) with 4.9 single silanols per nm², by the metal", "Clusters of 5 Mo atoms, by the substrate"], "slab": "The slab was cut from the bulk crystal, with two sheets of tetrahedra. Its lowest layers are held at the bulk's places, and their cut bonds are capped with H. Its top was annealed with the learned potential PET-MAD-S 1.6, and r²SCAN+rVV10 then chose among several forms. Its cell has 112 atoms.", "method": "Plane-wave PAW DFT, with a dipole correction, a 2×2 k-mesh and 0.03 eV of Gaussian smearing, from which the energies are extrapolated to none. r²SCAN+rVV10 (cutoff 570 eV) chose the structures. PBEsol (510 eV) and rev-vdW-DF2 (510 eV) relaxed those again wherever they give a value, with no wider search. All are on r²SCAN+rVV10's lattice. In the DFT code each final energy had a search for lower electronic states with collinear spins, which doesn't try every magnetic order. There is no spin–orbit, zero-point or thermal term, and no vibrations were calculated. The free atom is in each method's lowest state, which needn't be the real atom's.", "search": "The learned potentials PET-MAD-S v1.6.0 and PET-OMat-S v1.0.0 (with D3) and a third one relaxed 546 random, grown and altered starts, and any that split or came within 4.3 Å of its periodic image was dropped. r²SCAN+rVV10 at 450 eV on a 1×1 k-mesh shifted off Γ began to relax 24 of their low structures, and went on with 6, of which 4 had the full settings. A potential also chose some of the relaxations' steps, but every structure here ends on DFT's own forces (at most 0.06 eV/Å, or 0.08 in the other relaxed methods).", "definitions": "A cluster is heaped if an atom sits on top of others, or stands over 1.2 Å above one and clearly further from the slab, so an upright one counts. Any other is called flat, and can be tilted, puckered or even three-dimensional. Either may be a saddle. One under which a bond of the slab has parted counts apart, as reacted. Reactions, alloying and defects weren't searched for. But for their difference, the energies are of the lower of flat and heaped, and a positive binding is a gain.", "known_errors": "This method missed our own marks against measurements. In r²SCAN+rVV10, dimers' binding on metals had a median error of 47% (0.09 eV; always guessing the measured median gives 34%), too strong in 6 of 14, with the right sign in 10 of 11 changes over 0.1 eV. Lone atoms' binding, nearly all on metals, had a median error of 26% (0.53 eV; always guessing the measured median gives 15%), too strong in 21 of 26, with the right sign in 48 of 62 changes over 0.1 eV. Whether the flat cluster of six is the lower gave the observed wetting in 50 of 59 pairs, and wrongly said 'wets' in 9 and 'does not wet' in 0, while guessing that metals alone are wetted gets 50. No nitride, silica or passivated face was among these. A search of twice the effort from another seed, on 25 random pairs of this sort, ended over 0.1 eV lower for 8 of 129 structures and as much higher for 1 (by at most 1.2 eV, or 11% of that one's binding against free atoms). It found 6 forms that the first hadn't, and missed 3. With a denser mesh (and a metal one layer thicker) or a wider sheet, the binding per atom of 12 clusters of four against free atoms moved by at most 0.09 eV (2%). Heaped less flat moved by at most 0.11 eV (10% of its mean size), but for one case whose new search missed the lowest heap, by 2.0 eV.", "doubts": ["Some of these results are doubtful; see the notes after them."], "note": "Its flat form's atoms differ in height by 1.1 Å, so that form isn't a level layer.", "energies_eV": {"heaped less flat, for the whole cluster (positive if flat is lower)": {"r²SCAN+rVV10": -2.19, "PBEsol": -2.66, "rev-vdW-DF2": -2.21}, "binding per atom, against lone adatoms": {"r²SCAN+rVV10": 2.39, "PBEsol": 3.68, "rev-vdW-DF2": 3.38}, "binding of the last atom, against a lone adatom": {"r²SCAN+rVV10": 3.42, "PBEsol": 4.85}, "energy per atom over the bulk metal": {"r²SCAN+rVV10": 3.22, "PBEsol": 3.14, "rev-vdW-DF2": 3.04}, "binding per atom, against free atoms": {"r²SCAN+rVV10": 2.77, "PBEsol": 3.98, "rev-vdW-DF2": 3.72}, "binding against two clusters, of 3 and 2 atoms": {"r²SCAN+rVV10": 4.41, "PBEsol": 4.88, "rev-vdW-DF2": 4.47}}, "agreement_on_the_sign": {"heaped less flat, for the whole cluster (positive if flat is lower)": "all 3 methods agree", "binding per atom, against lone adatoms": "all 3 methods agree"}, "reacted_over_the_lowest_intact_in_r²SCAN+rVV10_eV": -1.98, "structures_in_r²SCAN+rVV10": {"surface_cell_ang": [[12.86, 0.0], [-2.05, 12.69]], "flat": {"shape": "three-dimensional", "raised_atoms": 0, "distances_between_neighbours_ang": [2.05, 2.06, 2.4, 2.4, 2.57, 2.62, 2.96], "each_atom's_nearest_in_the_slab_ang": ["O 2.40", "O 2.35", "O 2.25, H 2.52", "H 3.39", "H 2.94"], "heights_over_the_clean_slab's_highest_atom_but_H_ang": [1.44, 1.5, 0.82, 1.92, 1.94], "largest_move_of_a_slab_atom_but_H_ang": 0.38, "bader_charge_e": 0.23, "atoms'_Hirshfeld_moments_muB": [-0.8, 0.7, 0.0, -1.2, 1.4], "moment_of_the_cell_muB": 0.0, "highest_filled_and_lowest_empty_level_on_the_mesh_from_the_vacuum_eV": [-3.73, -2.82], "binding_within_the_cluster_lifted_off_and_frozen_eV": 9.38, "binding_of_that_frozen_cluster_to_the_slab_eV": 2.28, "distance_to_its_periodic_image_ang": 8.8, "atoms_from_its_middle_ang": ["Mo 1.81 -0.25 -0.09", "Mo -0.32 1.80 -0.02", "Mo -0.50 -0.49 -0.70", "Mo -2.19 1.08 0.40", "Mo 1.20 -2.14 0.41"], "nearest_slab_atoms_ang": ["O -0.75 -0.87 -2.91", "O 0.03 3.27 -1.82", "O 3.55 0.01 -1.73", "H -1.27 -2.87 -1.00", "O -2.09 -2.51 -1.42", "H 0.98 3.50 -1.69", "H 4.46 -0.05 -1.39", "Si -2.00 -1.95 -2.94", "Si 0.38 -0.16 -3.87", "H -5.24 0.34 -0.89"]}, "heaped": {"shape": "three-dimensional", "raised_atoms": 2, "distances_between_neighbours_ang": [2.23, 2.29, 2.29, 2.31, 2.32, 2.61, 2.66, 2.8, 2.87], "each_atom's_nearest_in_the_slab_ang": ["O 4.12", "O 2.18", "O 2.13", "O 4.44", "O 2.34"], "heights_over_the_clean_slab's_highest_atom_but_H_ang": [2.79, 0.75, 1.29, 3.23, 1.31], "largest_move_of_a_slab_atom_but_H_ang": 1.09, "bader_charge_e": 0.88, "atoms'_Hirshfeld_moments_muB": [0.2, -0.2, 0.2, 0.2, -0.4], "moment_of_the_cell_muB": 0.0, "highest_filled_and_lowest_empty_level_on_the_mesh_from_the_vacuum_eV": [-3.53, -2.75], "binding_within_the_cluster_lifted_off_and_frozen_eV": 10.92, "binding_of_that_frozen_cluster_to_the_slab_eV": 2.93, "distance_to_its_periodic_image_ang": 9.8, "atoms_from_its_middle_ang": ["Mo -0.59 1.46 0.92", "Mo 0.31 0.96 -1.12", "Mo -1.30 -0.62 -0.59", "Mo 0.78 -0.26 1.35", "Mo 0.80 -1.54 -0.57"], "nearest_slab_atoms_ang": ["O -2.71 -0.89 -2.16", "O -0.15 1.52 -3.18", "O 1.97 -3.18 -1.76", "Si -1.51 0.34 -2.99", "H -2.70 -1.80 -2.50", "H -1.14 -3.25 -1.66", "H 2.31 -4.03 -1.45", "O 1.13 -1.77 -3.72", "Si 2.37 -2.68 -3.30", "Si 0.88 2.26 -4.19"]}, "reacted": {"shape": "three-dimensional", "distances_between_neighbours_ang": [2.25, 2.28, 2.3, 2.3, 2.34, 2.45, 2.62, 2.82, 2.88], "each_atom's_nearest_in_the_slab_ang": ["O 2.28", "H 1.98", "O 2.32, O 2.41", "O 2.36", "H 1.86, O 2.22"], "heights_over_the_clean_slab's_highest_atom_but_H_ang": [1.32, 2.92, 0.87, 0.79, 1.32], "slab_bonds_parted": {"H–O": 1}, "largest_move_of_a_slab_atom_but_H_ang": 0.61, "bader_charge_e": 1.38, "atoms'_Hirshfeld_moments_muB": [-0.2, -0.1, 0.1, 0.0, 0.2], "moment_of_the_cell_muB": 0.0, "highest_filled_and_lowest_empty_level_on_the_mesh_from_the_vacuum_eV": [-3.31, -2.45], "distance_to_its_periodic_image_ang": 10.1, "atoms_from_its_middle_ang": ["Mo 1.42 -1.13 -0.13", "Mo 0.11 0.47 1.48", "Mo 0.84 1.05 -0.57", "Mo -0.81 -1.24 -0.65", "Mo -1.56 0.85 -0.12"], "nearest_slab_atoms_ang": ["H -1.85 0.61 1.70", "O -0.93 2.00 -1.90", "O 3.07 -1.80 -1.57", "O 2.56 2.43 -1.31", "O -1.26 -2.27 -2.73", "H 3.30 2.24 -0.73", "H 3.99 -1.67 -1.31", "Si -0.18 -1.57 -3.77", "Si -1.01 1.31 -3.34", "O -0.04 0.02 -3.63", "O -2.72 -3.88 -1.30"]}}, "lone_adatom": {"binding_against_the_free_atom_eV": {"r²SCAN+rVV10": 0.38, "PBEsol": 0.3, "rev-vdW-DF2": 0.34}, "in_r²SCAN+rVV10": {"each_atom's_nearest_in_the_slab_ang": ["O 2.51, H 2.56, O 2.85"], "heights_over_the_clean_slab's_highest_atom_but_H_ang": [1.02], "largest_move_of_a_slab_atom_but_H_ang": 0.31, "bader_charge_e": 0.17, "atoms'_Hirshfeld_moments_muB": [5.4], "moment_of_the_cell_muB": 6.0, "highest_filled_and_lowest_empty_level_on_the_mesh_from_the_vacuum_eV": [-3.98, -1.86]}}, "free_atom's_unpaired_electrons": {"r²SCAN+rVV10": 6.0, "PBEsol": 6.0, "rev-vdW-DF2": 6.0, "HSE06+D3(BJ)": 6.0}, "bulk_metal_cohesive_energy_eV": {"r²SCAN+rVV10": 5.99, "PBEsol": 7.12, "rev-vdW-DF2": 6.76}, "clean_slab_in_r²SCAN+rVV10": {"band_edges_from_the_vacuum_on_a_2x2_mesh_through_Gamma_eV": [-8.31, -1.59]}, "other_runs": "Those of the lone adatom, the clean slab and the other references are in this pair's record of two atoms, and each smaller cluster's in its own.", "notes_on_the_results": {"doubts": ["Under the flat cluster of 4, a slab atom over 4.5 Å away moved by 1.1 Å, so its energy may include a change of the surface itself.", "Under the heaped cluster of 4, a slab atom over 4.5 Å away moved by 1.0 Å, so its energy may include a change of the surface itself.", "Under the heaped cluster, a slab atom over 4.5 Å away moved by 0.4 Å, so its energy may include a change of the surface itself.", "With 1, 2, 3, 4 and 5 Mo a reacted structure lies lower in r²SCAN+rVV10, so the intact ones that the energies use are only metastable.", "The program questioned the state or energy of the lone adatom in HSE06+D3(BJ) (dispersion_reference_change)."]}, "run_times": ["relaxations with a learned potential, and not DFT, 5 runs (117 atoms): 1 to 33 s each on one shared H100.", "search for a cluster's structures on the learned potential PET-MAD-S v1.6.0 (117 atoms): 1,554 s on 8 vCPUs (AMD EPYC).", "search for a cluster's structures on the learned potential PET-OMat-S v1.0.0 (117 atoms): 2,398 s on 8 vCPUs (AMD EPYC).", "r²SCAN+rVV10 points of a first look at a cluster, in the DFT code, 10 runs (117 atoms): 208 to 449 s each on 8 vCPUs (AMD EPYC).", "r²SCAN+rVV10 points of a first look at a cluster (first steps chosen on PET-OMat-S v1.0.0, corrected to them), in the DFT code, 10 runs (117 atoms): 209 to 290 s each on 8 vCPUs (AMD EPYC).", "r²SCAN+rVV10 points of a first look at a cluster (first steps chosen on PET-MAD-S v1.6.0, corrected to them), in the DFT code, 4 runs (117 atoms): 383 to 536 s each on 8 vCPUs (AMD EPYC).", "r²SCAN+rVV10 points that relax a cluster, in the DFT code, 5 runs (117 atoms): 314 to 478 s each on 8 vCPUs (AMD EPYC).", "r²SCAN+rVV10 points that relax a cluster (first steps chosen on PET-MAD-S v1.6.0, corrected to them), in the DFT code (117 atoms): 271 s on 8 vCPUs (AMD EPYC).", "r²SCAN+rVV10 points that relax a cluster, with the search for lower states, in the DFT code, 3 runs (117 atoms): 474 to 716 s each on 16 vCPUs (AMD EPYC).", "r²SCAN+rVV10 points that relax a cluster, with the search for lower states (first steps chosen on PET-MAD-S v1.6.0, corrected to them), in the DFT code (117 atoms): 726 s on 16 vCPUs (AMD EPYC).", "PBEsol points that relax a cluster, with the search for lower states, in the DFT code, 2 runs (117 atoms): 611 to 676 s each on 16 vCPUs (AMD EPYC).", "rev-vdW-DF2 points that relax a cluster, with the search for lower states, in the DFT code, 2 runs (117 atoms): 566 to 652 s each on 16 vCPUs (AMD EPYC).", "r²SCAN+rVV10 single points of a cluster lifted off its slab, with the search for lower states, in the DFT code, 2 runs (5 atoms): 385 to 459 s each on 8 vCPUs (AMD EPYC)."]}